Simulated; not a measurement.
{"series": "Adsorption of the fluoromethanes on amorphous Al₂O₃ with 7.2 F per nm²", "what_changes": "the number of F", "about": "These values are gathered from the members' own records, and the series may have further members that aren't given here. A pair of members is compared in the methods that have both. The methods disagree on it if two put it in opposite orders, each by more than any stated margin, and it's otherwise too close to tell if one is within that margin. Signs are counted likewise. A percentage is null where the mean size is within the margin. Agreement between methods doesn't show that they're right.", "quantities": [{"quantity": "adsorption energy, in eV", "methods_and_checks": ["Plane-wave PAW DFT, with one adsorbate in a periodic slab's cell. A learned potential proposed the poses, r²SCAN+rVV10 relaxed the best, and the other functionals took its lowest structure, which they relaxed again on metals and left as it was elsewhere, so another form may be lower in them. Each value is for the lowest structure found in which the adsorbate stays whole, counted from the clean slab and the free adsorbate, and is negative for binding. A member that reacted in every start, or in effect in its lowest structure, is missing. Reactions weren't searched for and no barrier was calculated, so a member with no remark on a lower product may be only metastable too. Members can also differ in their cell, as each one's coverage shows, and unlike surfaces in their slab's thickness and in how fully they're ended."], "members": [{"member": "CH4", "note": "0.9 per nm²; no bond to the surface; counted from a metastable form of the clean slab; its class is unchecked against measurements", "r²SCAN+rVV10": -0.28, "rev-vdW-DF2": -0.22, "RPBE-D3": -0.23, "HSE06-D3": -0.28, "ωB97M-V": -0.29}, {"member": "CHF3", "note": "0.9 per nm²; F bonded to the surface's Al at 2.02 Å; counted from a metastable form of the clean slab; its class is unchecked against measurements", "r²SCAN+rVV10": -0.76, "rev-vdW-DF2": -0.61, "RPBE-D3": -0.51, "HSE06-D3": -0.61, "ωB97M-V": -0.73}, {"member": "CF4", "note": "0.9 per nm²; F partly bonded to the surface's Al at 2.22 Å; counted from a metastable form of the clean slab; its class is unchecked against measurements", "r²SCAN+rVV10": -0.42, "rev-vdW-DF2": -0.27, "RPBE-D3": -0.17, "HSE06-D3": -0.27, "ωB97M-V": -0.39}], "agreement": {"margin": 0.05, "all methods": {"on_each_member's_sign": {"agree": 3, "disagree": 0}, "on_each_pair's_order": {"agree": 2, "disagree": 1}}, "rev-vdW-DF2 against r²SCAN+rVV10": {"on_each_member's_sign": {"agree": 3, "disagree": 0}, "on_each_pair's_order": {"agree": 2, "disagree": 0, "too_close_to_tell": 1}, "mean_difference": 0.12, "mean_absolute_difference_as_percent_of_the_mean_size": 24.7, "mean_absolute_difference_in_changes_between_members_as_percent_of_their_mean_size": 18.8}, "RPBE-D3 against r²SCAN+rVV10": {"on_each_member's_sign": {"agree": 3, "disagree": 0}, "on_each_pair's_order": {"agree": 2, "disagree": 1}, "mean_difference": 0.183, "mean_absolute_difference_as_percent_of_the_mean_size": 37.7, "mean_absolute_difference_in_changes_between_members_as_percent_of_their_mean_size": 41.7}, "HSE06-D3 against r²SCAN+rVV10": {"on_each_member's_sign": {"agree": 3, "disagree": 0}, "on_each_pair's_order": {"agree": 2, "disagree": 0, "too_close_to_tell": 1}, "mean_difference": 0.1, "mean_absolute_difference_as_percent_of_the_mean_size": 20.5, "mean_absolute_difference_in_changes_between_members_as_percent_of_their_mean_size": 31.3}, "ωB97M-V against r²SCAN+rVV10": {"on_each_member's_sign": {"agree": 3, "disagree": 0}, "on_each_pair's_order": {"agree": 3, "disagree": 0}, "mean_difference": 0.0167, "mean_absolute_difference_as_percent_of_the_mean_size": 4.8, "mean_absolute_difference_in_changes_between_members_as_percent_of_their_mean_size": 8.3}}}]}